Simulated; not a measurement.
{"formula": "NbNi15Si4", "space_group": "P4/mmm", "property": "orbital make-up of the electronic states", "method": {"name": "r²SCAN, with Löwdin's projections of the states", "program": "our DFT code", "known_error": "In our tests on 61 crystals, our DFT code and VASP agreed within 0.05 eV on a centre and 1 point on a share nine times in ten, but another choice of orbitals often changes a share by 10 to 60% of itself, and typically moves a centre by 0.1 eV, or by 0.3 for an early metal's d and 0.7 for a metal's p."}, "notes": ["Our DFT code projects the states on free atoms' orbitals, made orthogonal by Löwdin's method, and our own script averages over energy, so counts and shares are approximate.", "A shell's centre is the mean energy of the middle 80% of its filled states, over all its element's atoms, and its marks are the means around their 10% and 90% points. Its count includes its share of the bonds, so a formally empty shell has one too.", "Energies are from the Fermi level, and states are counted down to −12 eV, or −17 for Nb 4d and Si 3p. A shell may have gaps between its marks, so its centre is a mean and needn't be a level. Weight in a distant band can pull a mark far out, and the centre too.", "Densities of states are of both spins, and are converged to about 5%, except beside narrow peaks and in dips. Those at the Fermi level are averaged over about 0.1 eV, so beside a steep edge they take in its tail.", "The rest of the states lies in shells that aren't named, such as most elements' outer s, or in no orbital, as between the atoms. Most metals' empty p shells aren't projected on, so their neighbours' counts and shares take in part of that weight."], "values": {"filled_shells": {"Nb 4d": {"electrons_per_atom": 4.4, "centre_eV": -3.98, "lower_mark_eV": -5.8, "upper_mark_eV": -1.6}, "Ni 3d": {"electrons_per_atom": 8.9, "centre_eV": -2.37, "lower_mark_eV": -4.4, "upper_mark_eV": -0.9}, "Si 3p": {"electrons_per_atom": 3.0, "centre_eV": -5.22, "lower_mark_eV": -7.7, "upper_mark_eV": -2.3}}, "states_at_the_fermi_level_per_eV_per_atom": 0.21, "mean_states_per_eV_per_atom_in_ranges_from_the_fermi_level": {"−1.5 to 0 eV": 1.38, "−0.3 to 0 eV": 0.4, "0 to 0.3 eV": 0.32, "0 to 1.5 eV": 0.57}, "shares_at_the_fermi_level_percent": {"Ni 3d": 79, "Si 3p": 14, "Nb 4d": 3, "the rest": 5}, "states_at_the_fermi_level_per_eV_per_atom_of_its_element": {"Nb 4d": 0.11, "Ni 3d": 0.22, "Si 3p": 0.14}}, "structure": {"cell": {"a": 3.511, "c": 17.42}, "sites": [["Nb", "1a", 0, 0, 0], ["Ni", "1c", 0.5, 0.5, 0], ["Ni", "2e", 0, 0.5, 0.5], ["Ni", "2h", 0.5, 0.5, 0.2049], ["Ni", "2h", 0.5, 0.5, 0.4014], ["Ni", "4i", 0, 0.5, 0.1067], ["Ni", "4i", 0, 0.5, 0.3032], ["Si", "2g", 0, 0, 0.2078], ["Si", "2g", 0, 0, 0.4027]], "relaxed_in": "r²SCAN", "starting_structure": "a guess, made by putting other elements into a known structure and scaling its cell"}, "ground_state": {"method": "r²SCAN", "program": "our DFT code", "energy_above_hull_meV_per_atom": 12, "magnetic_order": "none"}, "notes_on_the_results": {"notes": ["Within 1.5 eV of the Fermi level the density of states, per eV and atom and averaged over about 0.1 eV, is highest (2.81) at −1.45 eV. It stays above half of that from −2.12 to −0.88 eV, which reaches beyond those 1.5 eV. Within 1.5 eV of the Fermi level it is lowest (0.21) at the Fermi level."]}, "run_times": {"this_property": ["Our DFT code, r²SCAN single point with density of states (20 atoms, 300 k-points, 1,444-point k-mesh for the density of states): 93 s on 16 vCPUs (Intel Xeon)."]}}